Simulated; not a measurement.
{"formula": "RaPb(BO3)2", "space_group": "R-3", "property": "orbital make-up of the electronic states", "method": {"name": "r²SCAN, with Löwdin's projections of the states", "program": "our DFT code", "known_error": "In our tests on 61 crystals, our DFT code and VASP agreed within 0.05 eV on a centre and 1 point on a share nine times in ten, but another choice of orbitals often changes a share by 10 to 60% of itself, and typically moves a centre by 0.1 eV, or by 0.3 for an early metal's d and 0.7 for a metal's p."}, "notes": ["Our DFT code projects the states on free atoms' orbitals, made orthogonal by Löwdin's method, and our own script averages over energy, so counts and shares are approximate.", "A shell's centre is the mean energy of the middle 80% of its filled states, over all its element's atoms, and its marks are the means around their 10% and 90% points. Its count includes its share of the bonds, so a formally empty shell has one too.", "What a shell has below the lowest energy that is counted, as in the 2s bands of N, O and F, is left out, so its count can be short.", "Energies are from the valence-band top, and states are counted down to −12 eV, or −17 for Pb 6s. A shell may have gaps between its marks, so its centre is a mean and needn't be a level. Weight in a distant band can pull a mark far out, and the centre too.", "The shares of the highest filled and the lowest empty state are means over any states that are degenerate with them. Those within 0.3 eV can differ, since a flatter band nearby can outweigh that state.", "The rest of the states lies in shells that aren't named, such as most elements' outer s, or in no orbital, as between the atoms. Most metals' empty p shells aren't projected on, so their neighbours' counts and shares take in part of that weight.", "The empty d shell of Ra is projected on for the shares, and not for the counts.", "The d shell of Ra is wide enough to take in part of the neighbours' states, so its weight in the filled states can be too high.", "These states are calculated without spin–orbit coupling, which would split Pb 6p.", "The remaining notes are on the crystal's structure and ground state.", "Nearly all the compounds of Ra from which the hull is built are copies of like elements' compounds, so a missing competing phase is likelier than usual.", "The gap in r²SCAN is typically 20 to 30% too narrow, by our tests."], "structure": {"cell": {"a": 5.152, "c": 18.582}, "sites": [["Ra", "3a", 0, 0, 0], ["Pb", "3b", 0, 0, 0.5], ["B", "6c", 0, 0, 0.2312], ["O", "18f", 0.044, 0.4297, 0.9022]], "relaxed_in": "r²SCAN", "starting_structure": "a guess, made by putting other elements into another crystal's structure, with its cell estimated from like compounds, by learned potentials and a fit to DFT's volumes"}, "values": {"filled_shells": {"Pb 6s": {"electrons_per_atom": 0.9, "centre_eV": -7.52, "lower_mark_eV": -8.6, "upper_mark_eV": -2.8}, "Pb 6p": {"electrons_per_atom": 0.9, "centre_eV": -4.37, "lower_mark_eV": -6.1, "upper_mark_eV": -1.6}, "B 2p": {"electrons_per_atom": 1.0, "centre_eV": -3.97, "lower_mark_eV": -6.1, "upper_mark_eV": -2.4}, "O 2p": {"electrons_per_atom": 5.0, "centre_eV": -2.43, "lower_mark_eV": -5.9, "upper_mark_eV": -0.5}}, "shares_within_0.3_eV_of_the_valence_band_top_percent": {"O 2p": 95, "Ra 6d": 1, "the rest": 3}, "shares_within_0.3_eV_of_the_conduction_band_bottom_percent": {"O 2p": 39, "Pb 6s": 36, "B 2p": 5, "the rest": 19}, "shares_of_the_highest_filled_state_percent": {"O 2p": 96, "the rest": 3}, "shares_of_the_lowest_empty_state_percent": {"O 2p": 36, "Pb 6s": 32, "B 2p": 4, "the rest": 28}}, "ground_state": {"method": "r²SCAN", "program": "our DFT code", "energy_above_hull_meV_per_atom": 0, "magnetic_order": "none"}, "run_times": {"this_property": ["Our DFT code, r²SCAN single point with density of states, 2 runs (10 atoms, 6×6×6 k-mesh, 13×13×13 k-mesh for the density of states): 17 to 27 s each on 16 vCPUs (Intel Xeon).", "Of these, the runs added for the analysis of the shells (methods run: r²SCAN) used 4.5 vCPU-minutes.", "Of these, the runs added for the analysis of the band edges (methods run: r²SCAN) used 7.2 vCPU-minutes.", "A calculation may also rest on runs that weren't added for it."]}}